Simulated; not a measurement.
{"material": "P-3m1 GeSb₄Te₇(0001) on I4/mmm Tb₂O₂Te(101)", "family": "junctions of semiconductors and insulators", "design": {"substrate": "Tb2O2Te", "film": "GeSb4Te7", "fit": 1}, "method": "Our DFT code. r²SCAN+rVV10 with PAW at 480 eV and a dipole correction, on two stoichiometric slabs that meet at one interface, in vacuum. A metal's slab is about 12 Å thick, and another's about 18 to 22 Å, or less in the densest crystals. The learned potential PET-MAD, with D3, thins the strained film, relaxes each slab's far face, and searches the placings of a few stored endings. It moves a magnetic metal, and some other magnets, only as a whole, and those thin as a usual metal does. For up to three pairs of endings, DFT then relaxes up to 6 Å on each side of the interface, with the rest of the film rigid, and the same atoms of each slab alone. The values are those of the pair with the highest work of separation less the cost of its two cuts, which is the potential's less what the bare slabs gain in DFT. Band edges are the unstrained bulk crystals' in HSE06, plus spin–orbit shifts from r²SCAN in VASP where an element is as heavy as Cu (in a magnet, only with Se, Br, Te or I). They are lined up by the atoms' potentials in each slab's middle, and followed to the interface along any field there. Where a metal's carriers enter r²SCAN's own bands, they are read just behind the relaxed atoms. The crystals were relaxed once beforehand in VASP's r²SCAN+rVV10, and PET-MAD ranked their faces.", "check_against_measurements": {"summary": "The valence offsets were compared with published measurements on 103 pairs, whatever face was measured, and the conduction offsets on 40, many of them derived from measured gaps. They were 0.91 and 0.93 eV off (root mean square). Half of the valence offsets were within 0.38 eV, but 19 missed by over 1 eV, and the worst by 3.9 eV. Sorted afterwards, those with a face that is said to be made neutral by a partly filled plane, or with a warning of a field, did no better than predicting no change, and those with a gap of over 6 eV were about 1.2 eV off. The work and the dipole are unchecked. About a fifth of the library was added after this comparison: most of its magnets, ordered alloys and semimetals, every crystal of over 24 atoms, and those with Pr, Nd or a noble gas.", "properties": {"valence offset": {"bar": "missed, with a mean error in a change of 0.92 eV, against a bar of 0.35 and 1.76 for predicting no change", "least_change_taken_as_resolved": "0.95 eV"}, "conduction offset": {"bar": "missed, with a mean error in a change of 0.70 eV, against a bar of 0.35 and 1.42 for predicting no change", "least_change_taken_as_resolved": "0.95 eV"}}}, "known_limit": "Where our DFT code holds a lanthanide's 4f shell in the core, it uses pslibrary's PAW files with an added f projector. That projector was set by agreement with VASP, so a repeat in VASP isn't wholly independent.", "no_result": "The band edges of bulk GeSb₄Te₇ couldn't be calculated, so no DFT was run on the interface. The electrons did not reach self-consistency.", "run_times": ["structure search with the learned potential PET-MAD and D3 (246 atoms): 250 s on 16 vCPUs (Intel Xeon).", "r²SCAN+rVV10 potentials and edges of a bulk crystal in our DFT code, 2 runs (5 to 12 atoms): 7 to 17 s each on 16 vCPUs (AMD EPYC).", "HSE06 band edges of a bulk crystal in our DFT code (5 atoms): 41 s on 16 vCPUs (AMD EPYC).", "HSE06 band edges of a bulk crystal in our DFT code (12 atoms): 36 s on 16 vCPUs (AMD EPYC)."]}